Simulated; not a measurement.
{"title": "Diffusion of Os through Ta₂C, as an interstitial", "series": ["Guests in Ta₂C, between the sites", "Os in conducting carbides, between the sites"], "method": "Plane-wave PAW DFT in our DFT code, in a neutral periodic cell of the ideal crystal, of fixed size, at 0 K, with no zero-point energy or spin–orbit coupling. The learned potential PET-OMat-S 1.0 proposed starting structures, and gives none of the values. r²SCAN relaxed them with quicker settings: a 2×2×2 k-mesh, a smearing of 0.2 eV, coarser grids, larger cores for a host's late metals, and plane waves that fade out around 390 eV. r²SCAN's energies are single points at those structures, on a 6×6×6 mesh (interpolated from a coarser one) with that cutoff at 570 eV and a search for lower electronic and magnetic states, and are extrapolated from a smearing of 0.1 eV to none. PBEsol, RPBE and optB86b-vdW gave single points on the coarse mesh, with spin only where r²SCAN has moments and with those structures stretched to each one's own lattice, and take r²SCAN's correction for the mesh. Tantalum has 13 valence electrons.", "search": "The potential found 28 forms and tried 99 paths between them. r²SCAN then made 28 relaxations, screened the saddles that could matter by single points, and made 13 climbing-image elastic bands, from bent starts. No saddle's vibrations were calculated. The search lets the guest push out a host atom that stays near, but adds no other defect to the ideal crystal. This is diffusion through the perfect lattice, while in a real film grain boundaries are often much faster.", "definitions": "The migration barrier is the highest saddle of the lowest path found on which the guest can travel without end, over the defect's lowest form. The highest saddle over the guest's own element is the solution energy plus the barrier. The guest comes from hexagonal close-packed Os. The host's formation energy takes its carbon from diamond. A relaxation volume is by how much the defect would swell the crystal at a fixed shape (which the bulk modulus also assumes), and directions are on the conventional cell's three axes.", "known_errors": "Interstitials' barriers in compounds haven't been checked against measurements. In tests, a final mesh 1.6 times as dense moved 9 barriers by 0.01 eV on average (0.4% of their size, and 0.03 eV at most), and 21 vacancies' formation energies by 0.03 eV on average (1.4% of their size, and 0.13 eV at most). Cells of twice the size moved 14 barriers by 0.09 eV on average (3.0% of their size, and 0.39 eV at most), and 12 vacancies' formation energies by 0.07 eV on average (2.3% of their size, and 0.29 eV at most). VASP in our DFT code's place moved 7 barriers by 0.01 eV on average (0.3% of their size, and 0.02 eV at most), and 4 vacancies' formation energies by 0.01 eV on average (0.3% of their size, and 0.02 eV at most). The search can miss a lower path or form. Of 53 routes that a test searched again, twice as hard and with other potentials, 4 ended with a saddle or a resting form over 0.1 eV lower, and 2 with one that much higher, by up to 23% of the barrier. ", "doubts": ["Some of these results are doubtful; see the notes after them."], "host": {"name": "Ta₂C", "structure": "anti-CdI₂ type", "space_group": "P-3m1 (164)", "r²SCAN lattice constants, Å": [3.11, 3.11, 4.942], "r²SCAN bulk modulus, GPa": 270, "supercell": "108 sites, at least 11.85 Å from their images", "formation energy, eV per atom": {"r²SCAN": -0.73, "PBEsol": -0.67, "RPBE": -0.66, "optB86b-vdW": -0.66}, "r²SCAN mean Bader charges, e": {"Ta": 1.0, "C": -2.0}, "r²SCAN chemical potentials, in eV from the pure elements'": {"Ta-rich": {"Ta": 0.0, "C": -2.19}, "C-rich": {"Ta": -1.1, "C": 0.0}}}, "values": {"migration barrier, eV": {"r²SCAN": 2.52, "PBEsol": 2.64, "RPBE": 2.56, "optB86b-vdW": 2.52}, "solution energy, eV": {"r²SCAN": 7.34, "PBEsol": 6.99, "RPBE": 6.85, "optB86b-vdW": 6.95}, "highest saddle over the guest's own element, eV": {"r²SCAN": 9.86, "PBEsol": 9.63, "RPBE": 9.41, "optB86b-vdW": 9.47}, "directions": "That barrier is for travel within the (0 0 1) plane or any equivalent.", "migration barrier in all three dimensions, eV": {"r²SCAN": 3.04, "PBEsol": 3.06, "RPBE": 2.86, "optB86b-vdW": 2.87}, "agreement": "r²SCAN, PBEsol, RPBE and optB86b-vdW put the migration barrier from 2.52 to 2.64 eV, a spread of 5% of r²SCAN's value."}, "rates": {"about": "Each is log₁₀ of a rate in s⁻¹, as ν exp(−E/kT) with that functional's energy. ν is 3 THz, the frequency in a sine-shaped well of the limiting hop's r²SCAN height, length and mass. That leaves out the entropy and the number of equivalent hops, which can add two or more decades, and an error of 0.1 eV is 0.75 decades at 400 °C.", "one interstitial's passages over the highest saddle": {"100 °C": {"r²SCAN": -21.6, "PBEsol": -23.2, "RPBE": -22.1, "optB86b-vdW": -21.6}, "400 °C": {"r²SCAN": -6.4, "PBEsol": -7.3, "RPBE": -6.7, "optB86b-vdW": -6.4}, "800 °C": {"r²SCAN": 0.6, "PBEsol": 0.1, "RPBE": 0.5, "optB86b-vdW": 0.6}}}, "the lowest form, in r²SCAN": {"form": "The guest lies off the sites, 2.17 Å from the nearest.", "guest's nearest atoms' distances, Å": {"Ta": [2.42, 2.42, 2.42, 2.42, 2.42, 2.42], "C": [2.52, 2.52]}, "guest's Bader charge, e": -2.04, "guest's Bader volume, Å³": 20.8, "guest's moment, μB": 0.0, "relaxation volume, Å³": 23.6, "atoms around the guest (x y z from it, Å)": "Ta -1.73 1.00 1.36; Ta 0.00 -2.00 1.36; Ta 1.73 1.00 1.36; Ta -1.73 -1.00 -1.36; Ta 0.00 2.00 -1.36; Ta 1.73 -1.00 -1.36; C 0.00 0.00 -2.52; C 0.00 0.00 2.52"}, "the highest saddle, in r²SCAN": {"on a hop in which": "the guest moves 1.99 Å and an atom of Ta moves 1.79 Å", "guest's nearest atoms' distances, Å": {"C": [2.08, 2.5], "Ta": [2.22, 2.36, 2.46, 2.69]}, "guest's Bader charge, e": -1.2, "guest's Bader volume, Å³": 18.4, "guest's moment, μB": 0.0, "relaxation volume, Å³": 23.9, "atoms around the guest (x y z from it, Å)": "C -0.65 0.95 1.74; Ta -1.35 -1.75 0.14; Ta 1.11 2.04 0.41; Ta 1.00 -0.09 -2.25; C 0.77 -1.83 1.51; Ta 2.49 -0.94 0.35; Ta -2.18 1.71 0.42; Ta 0.89 -0.06 2.84; Ta -2.18 -0.09 -2.10; C 2.51 0.87 1.65; Ta -0.63 2.56 -2.05"}, "path": {"about": "Energies here are r²SCAN's with the quicker settings, over form A, which is the lowest with the final ones. These hops can be repeated without end, and each round advances the guest by 3.11 Å along [0 1 0] on average.", "forms": {"A": {"energy, eV": 0.0, "form": "The guest lies off the sites, 2.17 Å from the nearest."}, "B": {"energy, eV": 2.09, "form": "The guest lies off the sites, 0.7 Å from the nearest. An atom of Ta (2.4 Å from the guest) lies off the sites, 2.27 Å from an atom of C."}}, "hops": [{"from": "A", "to": "B", "in which": "the guest moves 1.99 Å and an atom of Ta moves 1.79 Å", "top, eV": 2.56}, {"from": "B", "to": "A", "in which": "the guest moves 1.99 Å and an atom of Ta moves 1.79 Å", "top, eV": 2.56}]}, "notes_on_the_results": {"doubts": ["With the quicker settings r²SCAN also found a structure 0.64 eV under the lowest interstitial, in which the defect has come apart or disordered the host. It isn't counted."]}, "run_times": ["r²SCAN relaxation of the perfect supercell, in our DFT code (108 atoms): 64 s on 16 vCPUs (AMD EPYC).", "r²SCAN single points at the full cutoff, on the fine mesh with a search for lower electronic states, and on the coarse mesh, in our DFT code (108 atoms): 375 s on 32 vCPUs (AMD EPYC).", "single points in PBEsol, RPBE, optB86b-vdW, in our DFT code (108 atoms): 182 s on 8 vCPUs (Intel Xeon).", "relaxations of a reference crystal or molecule in each functional, in our DFT code, 8 runs (1 to 8 atoms): 9 to 325 s each on 8 vCPUs (AMD EPYC, Intel Xeon).", "a search for forms and paths with the learned potential PET-OMat-S 1.0, which only proposes structures, 2 runs (109 atoms): 1,846 to 2,469 s each on 8 vCPUs (AMD EPYC).", "a stretch of the search for the lowest path, which is many r²SCAN relaxations and elastic bands, in our DFT code (109 atoms): 369 s on one H100.", "r²SCAN single points at the full cutoff, on the fine mesh with a search for lower electronic states, and on the coarse mesh, in our DFT code, 4 runs (109 atoms): 36 to 41 s each on one H100.", "single points in PBEsol, RPBE, optB86b-vdW, in our DFT code (109 atoms): 28 s on one H100."]}